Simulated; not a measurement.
{"series": "Adsorption of AlMe2(OiPr) on hydroxylated HfO₂", "what_changes": "its form and face", "about": "These values are gathered from the members' own records, and the series may have further members that aren't given here. A pair of members is compared in the methods that have both. The methods disagree on it if two put it in opposite orders, each by more than any stated margin, and it's otherwise too close to tell if one is within that margin. Signs are counted likewise. A percentage is null where the mean size is within the margin. Agreement between methods doesn't show that they're right.", "quantities": [{"quantity": "adsorption energy, in eV", "methods_and_checks": ["Plane-wave PAW DFT, with one adsorbate in a periodic slab's cell. A learned potential proposed the poses, r²SCAN+rVV10 relaxed the best, and the other functionals took its lowest structure, which they relaxed again on metals and left as it was elsewhere, so another form may be lower in them. Each value is for the lowest structure found in which the adsorbate stays whole, counted from the clean slab and the free adsorbate, and is negative for binding. A member that reacted in every start, or in effect in its lowest structure, is missing. Reactions weren't searched for and no barrier was calculated, so a member with no remark on a lower product may be only metastable too. Members can also differ in their cell, as each one's coverage shows, and unlike surfaces in their slab's thickness and in how fully they're ended."], "members": [{"member": "hydroxylated monoclinic HfO₂(-111), with 2.3 terminal OH and 2.3 bridging OH per nm²", "note": "0.8 per nm²; O bonded to the surface's Hf at 2.15 Å; counted from the monomer, though its vapour can be largely dimers; its class is unchecked against measurements", "r²SCAN+rVV10": -3.25, "rev-vdW-DF2": -2.63, "RPBE-D3": -2.45, "HSE06-D3": -3.32, "ωB97M-V": -3.3}, {"member": "hydroxylated monoclinic HfO₂(001), with 7.6 bridging OH per nm²", "note": "0.9 per nm²; O bonded to the surface's Hf at 2.22 Å; counted from the monomer, though its vapour can be largely dimers; its class is unchecked against measurements", "r²SCAN+rVV10": -2.84, "rev-vdW-DF2": -2.39, "RPBE-D3": -2.22, "HSE06-D3": -2.93, "ωB97M-V": -2.9}, {"member": "amorphous HfO₂ with 6.7 OH per nm²", "note": "0.8 per nm²; O bonded to the surface's Hf at 2.23 Å, reaching below the outermost atoms; counted from the monomer, though its vapour can be largely dimers; its class is unchecked against measurements", "r²SCAN+rVV10": -2.68, "rev-vdW-DF2": -2.25, "RPBE-D3": -2.23, "HSE06-D3": -2.84, "ωB97M-V": -2.79}], "agreement": {"margin": 0.05, "all methods": {"on_each_member's_sign": {"agree": 3, "disagree": 0}, "on_each_pair's_order": {"agree": 2, "disagree": 0, "too_close_to_tell": 1}}, "rev-vdW-DF2 against r²SCAN+rVV10": {"on_each_member's_sign": {"agree": 3, "disagree": 0}, "on_each_pair's_order": {"agree": 3, "disagree": 0}, "mean_difference": 0.5, "mean_absolute_difference_as_percent_of_the_mean_size": 17.1, "mean_absolute_difference_in_changes_between_members_as_percent_of_their_mean_size": 33.3}, "RPBE-D3 against r²SCAN+rVV10": {"on_each_member's_sign": {"agree": 3, "disagree": 0}, "on_each_pair's_order": {"agree": 2, "disagree": 0, "too_close_to_tell": 1}, "mean_difference": 0.623, "mean_absolute_difference_as_percent_of_the_mean_size": 21.3, "mean_absolute_difference_in_changes_between_members_as_percent_of_their_mean_size": 61.4}, "HSE06-D3 against r²SCAN+rVV10": {"on_each_member's_sign": {"agree": 3, "disagree": 0}, "on_each_pair's_order": {"agree": 3, "disagree": 0}, "mean_difference": -0.107, "mean_absolute_difference_as_percent_of_the_mean_size": 3.6, "mean_absolute_difference_in_changes_between_members_as_percent_of_their_mean_size": 15.8}, "ωB97M-V against r²SCAN+rVV10": {"on_each_member's_sign": {"agree": 3, "disagree": 0}, "on_each_pair's_order": {"agree": 3, "disagree": 0}, "mean_difference": -0.0733, "mean_absolute_difference_as_percent_of_the_mean_size": 2.5, "mean_absolute_difference_in_changes_between_members_as_percent_of_their_mean_size": 10.5}}}]}